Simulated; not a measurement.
{"formula": "LaTa2Ru3", "space_group": "P4/mmm", "property": "plasma frequency and Fermi velocity", "method": {"name": "r²SCAN", "program": "The DFT code and BoltzTraP2 26.3.1", "known_error": "In our tests on 28 metals, its plasma frequencies missed the measured ones by 13% in the median and were mostly too high, most of all in the magnets Fe and FeSn, at 1.7 and 2.6 times the measured."}, "notes": ["BoltzTraP2 interpolated the bands from 1160 irreducible k-points. The sums over the Fermi surface are at 300 K, without spin–orbit coupling. The plasma frequency is Drude's, unscreened. All electrons are taken to have one mean free path λ, which isn't calculated. Correlations that make electrons heavier are left out."], "structure": {"cell": {"a": 3.158, "c": 10.787}, "sites": [["La", "1a", 0, 0, 0], ["Ta", "2g", 0, 0, 0.3457], ["Ru", "1d", 0.5, 0.5, 0.5], ["Ru", "2h", 0.5, 0.5, 0.2198]], "relaxed_in": "r²SCAN", "starting_structure": "a guess, made by putting other elements into another crystal's structure, and relaxing or resizing it with learned potentials"}, "values": {"plasma_frequency_eV": 4.5, "rms_fermi_velocity_1e5_m_per_s": 4.75, "resistivity_times_mean_free_path_1e-16_ohm_m2": 12.8, "lowest_plasma_frequency_eV": 4.14, "highest_plasma_frequency_eV": 4.67, "resistivity_times_mean_free_path_along_best_axis_1e-16_ohm_m2": 12.5, "resistivity_times_mean_free_path_along_worst_axis_1e-16_ohm_m2": 13.3}, "ground_state": {"method": "r²SCAN", "program": "dft", "energy_above_hull_meV_per_atom": 13, "magnetic_order": "none"}, "notes_on_the_results": {"notes": ["The plasma frequency is 4.67 eV in the ab plane and 4.14 along c, with a root mean square of 4.50. On their own k-mesh, these sums have 0.62 states per eV and atom at the Fermi level.", "The resistivity times λ is 12.5 × 10⁻¹⁶ Ω m² in the ab plane and 13.3 along c, with a harmonic mean of 12.8."]}, "run_times": {"this_property": ["r²SCAN single point with band energies, 5 runs (6 atoms, 400 k-points): from 12 s (bands at 84 k-points) to 27 s (bands at 320 k-points) on 4 vCPUs (AMD EPYC), summing to 1.7 min.", "r²SCAN single point with band energies, 2 runs (6 atoms, 400 k-points): 10 s (bands at 462 k-points) and 14 s (bands at 1,160 k-points) on 16 vCPUs (AMD EPYC).", "BoltzTraP2, band interpolation and Boltzmann transport, 4 runs (6 atoms, 6 bands): from 5 s (84 irreducible k-points) to 11 s (1,160 irreducible k-points) on 4 vCPUs (AMD EPYC), summing to 27 s.", "Together these used 15 vCPU-minutes."]}}